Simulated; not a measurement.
{"series": "Ordered monolayers: R = 11-hydroxyundecyl; bare GaN(10-10); 3.04 molecules per nm²", "what_changes": "the head", "about": "These values are gathered from the members' own records, and the series may have further members that aren't given here. A pair of members is compared in the methods that have both. The methods disagree on it if two put it in opposite orders, each by more than any stated margin, and it's otherwise too close to tell if one is within that margin. Signs are counted likewise. A percentage is null where the mean size is within the margin. Agreement between methods doesn't show that they're right.", "quantities": [{"quantity": "the energy of the equation, per molecule, in eV", "methods_and_checks": ["Plane-wave PAW DFT in VASP 6.6.1, at 0 K with no vibrations. rev-vdW-DF2 relaxed the structures, and r²SCAN+rVV10, optB88-vdW and BEEF-vdW are single points on those. These calculations missed our marks against measured monolayers, as their changes of work function are off by 69 to 87%, mostly too negative, and their energies are unchecked. A second, harder search of 55 random layers found a packing over 0.1 eV lower for 3 of them, by up to 0.3 eV (16%). It moved their changes of work function, which depend strongly on the packing, by about 0.14 eV (12%) on average, and by up to 1.6 eV."], "members": [{"member": "R–COOH → RCOO* + H*", "rev-vdW-DF2": -4.29, "r²SCAN+rVV10": -4.59, "optB88-vdW": -4.8, "BEEF-vdW": -3.99}, {"member": "R–PO(OH)₂ → RPO₃H* + H*", "note": "Protons moved as it relaxed. In each cell the molecules have given 2 to the face, where by the equation they give 1. The values are of the relaxed structure.", "rev-vdW-DF2": -6.02, "r²SCAN+rVV10": -6.47, "optB88-vdW": -6.57, "BEEF-vdW": -5.52}, {"member": "R–SH → RS* + H*", "rev-vdW-DF2": -3.62, "r²SCAN+rVV10": -3.86, "optB88-vdW": -4.08, "BEEF-vdW": -3.22}], "agreement": {"margin": 0.1, "all methods": {"on_each_member's_sign": {"agree": 3, "disagree": 0}, "on_each_pair's_order": {"agree": 3, "disagree": 0}}, "r²SCAN+rVV10 against rev-vdW-DF2": {"on_each_member's_sign": {"agree": 3, "disagree": 0}, "on_each_pair's_order": {"agree": 3, "disagree": 0}, "mean_difference": -0.33, "mean_absolute_difference_as_percent_of_the_mean_size": 7.1, "mean_absolute_difference_in_changes_between_members_as_percent_of_their_mean_size": 8.8}, "optB88-vdW against rev-vdW-DF2": {"on_each_member's_sign": {"agree": 3, "disagree": 0}, "on_each_pair's_order": {"agree": 3, "disagree": 0}, "mean_difference": -0.507, "mean_absolute_difference_as_percent_of_the_mean_size": 10.9, "mean_absolute_difference_in_changes_between_members_as_percent_of_their_mean_size": 3.8}, "BEEF-vdW against rev-vdW-DF2": {"on_each_member's_sign": {"agree": 3, "disagree": 0}, "on_each_pair's_order": {"agree": 3, "disagree": 0}, "mean_difference": 0.4, "mean_absolute_difference_as_percent_of_the_mean_size": 8.6, "mean_absolute_difference_in_changes_between_members_as_percent_of_their_mean_size": 8.3}}}, {"quantity": "the change of work function, in eV", "methods_and_checks": ["Plane-wave PAW DFT in VASP 6.6.1, at 0 K with no vibrations. rev-vdW-DF2 relaxed the structures, and r²SCAN+rVV10, optB88-vdW and BEEF-vdW are single points on those. These calculations missed our marks against measured monolayers, as their changes of work function are off by 69 to 87%, mostly too negative, and their energies are unchecked. A second, harder search of 55 random layers found a packing over 0.1 eV lower for 3 of them, by up to 0.3 eV (16%). It moved their changes of work function, which depend strongly on the packing, by about 0.14 eV (12%) on average, and by up to 1.6 eV."], "members": [{"member": "R–COOH → RCOO* + H*", "rev-vdW-DF2": -1.07, "r²SCAN+rVV10": -1.05, "optB88-vdW": -1.07, "BEEF-vdW": -0.97}, {"member": "R–PO(OH)₂ → RPO₃H* + H*", "note": "Protons moved as it relaxed. In each cell the molecules have given 2 to the face, where by the equation they give 1. The values are of the relaxed structure.", "rev-vdW-DF2": 0.58, "r²SCAN+rVV10": 0.7, "optB88-vdW": 0.6, "BEEF-vdW": 0.77}, {"member": "R–SH → RS* + H*", "rev-vdW-DF2": -0.57, "r²SCAN+rVV10": -0.5, "optB88-vdW": -0.55, "BEEF-vdW": -0.44}], "agreement": {"margin": 0.3, "all methods": {"on_each_member's_sign": {"agree": 3, "disagree": 0}, "on_each_pair's_order": {"agree": 3, "disagree": 0}}, "r²SCAN+rVV10 against rev-vdW-DF2": {"on_each_member's_sign": {"agree": 3, "disagree": 0}, "on_each_pair's_order": {"agree": 3, "disagree": 0}, "mean_difference": 0.07, "mean_absolute_difference_as_percent_of_the_mean_size": 9.5, "mean_absolute_difference_in_changes_between_members_as_percent_of_their_mean_size": 6.1}, "optB88-vdW against rev-vdW-DF2": {"on_each_member's_sign": {"agree": 3, "disagree": 0}, "on_each_pair's_order": {"agree": 3, "disagree": 0}, "mean_difference": 0.0133, "mean_absolute_difference_as_percent_of_the_mean_size": 1.8, "mean_absolute_difference_in_changes_between_members_as_percent_of_their_mean_size": 1.2}, "BEEF-vdW against rev-vdW-DF2": {"on_each_member's_sign": {"agree": 3, "disagree": 0}, "on_each_pair's_order": {"agree": 3, "disagree": 0}, "mean_difference": 0.14, "mean_absolute_difference_as_percent_of_the_mean_size": 18.9, "mean_absolute_difference_in_changes_between_members_as_percent_of_their_mean_size": 5.5}}}]}